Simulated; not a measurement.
{"property": "wetting of a surface by a metal: the energies of its first pseudomorphic layers", "metal": "Ta", "substrate": "Ir(100)", "series": ["Whole layers on Ir(100), by the metal", "Whole layers of Ta, by the substrate"], "slab": "The slab was cut from the bulk crystal, and its lowest 2 atoms are held. Its cell has 9 atoms.", "method": "Plane-wave PAW DFT, with a dipole correction, a 18×18 k-mesh shifted off Γ and 0.15 eV of Gaussian smearing, from which the energies are extrapolated to none. r²SCAN+rVV10 (cutoff 570 eV) chose the structures. PBEsol (420 eV), rev-vdW-DF2 (420 eV) and RPBE (420 eV) relaxed those again wherever they give a value, with no wider search. Each of these has its own lattice constant. In the DFT code each final energy had a search for lower electronic states with collinear spins, which doesn't try every magnetic order. There is no spin–orbit, zero-point or thermal term, and no vibrations were calculated. The free atom is in each method's lowest state, which needn't be the real atom's.", "search": "Each layer has one atom in the face's smallest cell. It was relaxed from each deep hollow of the best stack so far. Each method then relaxed the best again from a shifted start with no symmetry, while the other places may be saddles. The buried layer began as the first, with its atom and the substrate's top one swapped. The face's smallest cell allows nothing with a longer period, such as a slightly denser or looser layer, a dislocation, a ripple, or an alloy or antiferromagnetic order within a layer, any of which could lie lower. The clean face is unreconstructed too, which favours wetting where the real one reconstructs.", "definitions": "A layer's energy is the best stack's with it less the best without it, for each atom, over the unstrained bulk metal. If the first is negative, a whole layer is lower than large islands on this bare surface, so the metal wets it in equilibrium. If it's positive, this pseudomorphic layer alone doesn't wet.", "known_errors": "This method missed our own mark against measurements. In r²SCAN+rVV10 the first layer's sign gave the observed growth in 29 of 35 pairs, and wrongly said 'wets' in 1 and 'does not wet' in 5, while guessing that metals alone are wetted gets 29. Most of the latter misses are cobalt's. Real growth needn't be in equilibrium, and no nitride or carbide was among those pairs. On twelve of their own faces, metals' layers, which should be zero, were within 0.04 eV of it (about 1% of their cohesive energies). The smallest cell can hold a layer that isn't stable. Growing a stack layer by layer can miss a lower one. ", "layers'_energies_over_the_bulk_metal_eV": {"layer 1": {"r²SCAN+rVV10": -0.46, "PBEsol": -0.41, "rev-vdW-DF2": -0.39, "RPBE": -0.3}, "layer 2": {"r²SCAN+rVV10": -0.14, "PBEsol": -0.13, "rev-vdW-DF2": -0.15, "RPBE": -0.12}, "layer 3": {"r²SCAN+rVV10": 0.22, "PBEsol": 0.23, "rev-vdW-DF2": 0.22, "RPBE": 0.22}}, "agreement_on_the_sign": {"layer 1": "all 4 methods agree", "layer 2": "all 4 methods agree", "layer 3": "all 4 methods agree"}, "first_layer's_change_of_the_surface_energy_J_per_m2": {"r²SCAN+rVV10": -1.0, "PBEsol": -0.9, "rev-vdW-DF2": -0.83, "RPBE": -0.63}, "first_layer's_binding_against_free_atoms_eV": {"r²SCAN+rVV10": 8.77, "PBEsol": 9.34, "rev-vdW-DF2": 8.64, "RPBE": 7.77}, "first_layer_buried_under_the_substrate's_top_layer_over_lying_on_it_eV": {"r²SCAN+rVV10": -0.99, "PBEsol": -0.92, "rev-vdW-DF2": -0.99, "RPBE": -1.04}, "free_atom's_unpaired_electrons": {"r²SCAN+rVV10": 3.0, "PBEsol": 3.0, "rev-vdW-DF2": 3.0, "RPBE": 3.0}, "bulk_metal_cohesive_energy_eV": {"r²SCAN+rVV10": 8.3, "PBEsol": 8.93, "rev-vdW-DF2": 8.26, "RPBE": 7.48}, "in_r²SCAN+rVV10": {"surface_cell_ang": [[2.711, 0.0], [0.0, 2.711]], "bulk_metal": "bcc, with a = 3.294 Å", "principal_strains_of_the_layers_percent": {"against its own bcc (100)": [-17.7, -17.7], "against fcc (100) at the same volume per atom": [-7.6, -7.6]}, "clean_slab": {"work_function_eV": 5.73}, "with 1 layer": {"neighbours_beneath_from_the_first_layer_up": ["4 Ir at 2.77 Å, and straight above Ir at a depth of 3.96 Å"], "bader_charges_from_the_first_layer_up_e": [0.58], "Hirshfeld_moments_from_the_first_layer_up_muB": [0.0], "top_layer's_d_band_centre_within_-10_to_8_eV_of_the_Fermi_level_eV": 0.78, "work_function_eV": 5.06, "atoms_ang": ["Ir 0.000 0.000 2.000", "Ir 1.356 1.356 3.917", "Ir 0.000 0.000 5.830", "Ir 1.356 1.356 7.760", "Ir 0.000 0.000 9.668", "Ir 1.356 1.356 11.588", "Ir 0.000 0.000 13.516", "Ir 1.356 1.356 15.402", "Ir 0.000 0.000 17.355", "Ta 1.356 1.356 19.358"]}, "with 2 layers": {"neighbours_beneath_from_the_first_layer_up": ["4 Ir at 2.83 Å, and straight above Ir at a depth of 4.01 Å", "4 Ta at 2.98 Å, and straight above Ir at a depth of 4.36 Å"], "bader_charges_from_the_first_layer_up_e": [0.71, -0.13], "Hirshfeld_moments_from_the_first_layer_up_muB": [0.0, 0.0], "top_layer's_d_band_centre_within_-10_to_8_eV_of_the_Fermi_level_eV": 1.15, "work_function_eV": 5.13, "atoms_ang": ["Ir 0.000 0.000 2.000", "Ir 1.356 1.356 3.917", "Ir 0.001 0.001 5.830", "Ir 1.358 1.358 7.759", "Ir 0.003 0.003 9.668", "Ir 1.359 1.359 11.585", "Ir 0.004 0.004 13.515", "Ir 1.360 1.360 15.411", "Ir 0.004 0.004 17.338", "Ta 1.360 1.360 19.418", "Ta 2.716 2.716 21.696"]}, "with 3 layers": {"neighbours_beneath_from_the_first_layer_up": ["4 Ir at 2.82 Å, and straight above Ir at a depth of 4.00 Å", "4 Ta at 3.07 Å, and straight above Ir at a depth of 4.47 Å", "4 Ta at 3.02 Å, and straight above Ta at a depth of 4.74 Å"], "bader_charges_from_the_first_layer_up_e": [0.58, 0.12, -0.12], "Hirshfeld_moments_from_the_first_layer_up_muB": [0.0, 0.0, 0.0], "top_layer's_d_band_centre_within_-10_to_8_eV_of_the_Fermi_level_eV": 1.12, "work_function_eV": 5.03, "atoms_ang": ["Ir 0.000 0.000 2.000", "Ir 1.356 1.356 3.917", "Ir 0.000 0.000 5.830", "Ir 1.356 1.356 7.759", "Ir 0.000 0.000 9.668", "Ir 1.356 1.356 11.585", "Ir 0.000 0.000 13.512", "Ir 1.356 1.356 15.410", "Ir 0.000 0.000 17.336", "Ta 1.356 1.356 19.408", "Ta 2.712 2.712 21.808", "Ta 4.067 4.067 24.144"]}, "with the buried layer": {"top_atoms_ang": ["Ir 0.000 0.000 13.493", "Ir 1.356 1.356 15.435", "Ta 0.000 0.000 17.468", "Ir 1.356 1.356 19.361"]}}, "run_times": ["r²SCAN+rVV10 relaxation of a bulk metal in the DFT code, 2 runs (1 atoms): 12 to 18 s each on 8 vCPUs (AMD EPYC).", "r²SCAN+rVV10 relaxation of a clean slab (9 atoms): 123 s on 16 vCPUs (AMD EPYC).", "r²SCAN+rVV10 relaxation of whole layers, with the search for lower states, in the DFT code, 4 runs (10 to 12 atoms): 179 to 381 s each on 8 vCPUs (AMD EPYC, Intel Xeon).", "r²SCAN+rVV10 relaxation of whole layers from a shifted start, with no symmetry, in the DFT code, 8 runs (10 to 12 atoms): 90 to 195 s each on 8 vCPUs (AMD EPYC).", "PBEsol relaxation of a bulk metal in the DFT code, 2 runs (1 atoms): 8 s each on 8 vCPUs (AMD EPYC).", "PBEsol relaxation of a clean slab (9 atoms): 9 s on 16 vCPUs (AMD EPYC).", "PBEsol relaxation of whole layers, with the search for lower states, in the DFT code, 4 runs (10 to 12 atoms): 83 to 124 s each on 8 vCPUs (AMD EPYC, Intel Xeon).", "PBEsol relaxation of whole layers from a shifted start, with no symmetry, in the DFT code, 4 runs (10 to 12 atoms): 43 to 63 s each on 8 vCPUs (AMD EPYC).", "rev-vdW-DF2 relaxation of a bulk metal in the DFT code, 2 runs (1 atoms): 7 to 11 s each on 8 vCPUs (AMD EPYC).", "rev-vdW-DF2 relaxation of a clean slab (9 atoms): 11 s on 16 vCPUs (AMD EPYC).", "rev-vdW-DF2 relaxation of whole layers, with the search for lower states, in the DFT code, 4 runs (10 to 12 atoms): 54 to 114 s each on 8 vCPUs (AMD EPYC).", "rev-vdW-DF2 relaxation of whole layers from a shifted start, with no symmetry, in the DFT code, 4 runs (10 to 12 atoms): 51 to 92 s each on 8 vCPUs (AMD EPYC).", "RPBE relaxation of a bulk metal in the DFT code, 2 runs (1 atoms): 9 s each on 8 vCPUs (AMD EPYC).", "RPBE relaxation of a clean slab (9 atoms): 9 s on 16 vCPUs (AMD EPYC).", "RPBE relaxation of whole layers, with the search for lower states, in the DFT code, 4 runs (10 to 12 atoms): 74 to 132 s each on 8 vCPUs (AMD EPYC).", "RPBE relaxation of whole layers from a shifted start, with no symmetry, in the DFT code, 4 runs (10 to 12 atoms): 50 to 67 s each on 8 vCPUs (AMD EPYC).", "r²SCAN+rVV10 single point of a clean slab, with the search for lower states, in the DFT code (9 atoms): 98 s on 16 vCPUs (AMD EPYC).", "r²SCAN+rVV10 states of a free atom in the DFT code (1 atoms): 64 s on 8 vCPUs (AMD EPYC).", "PBEsol single point of a clean slab, with the search for lower states, in the DFT code (9 atoms): 37 s on 16 vCPUs (AMD EPYC).", "PBEsol states of a free atom in the DFT code (1 atoms): 16 s on 8 vCPUs (AMD EPYC).", "rev-vdW-DF2 single point of a clean slab, with the search for lower states, in the DFT code (9 atoms): 44 s on 16 vCPUs (AMD EPYC).", "rev-vdW-DF2 states of a free atom in the DFT code (1 atoms): 31 s on 8 vCPUs (AMD EPYC).", "RPBE single point of a clean slab, with the search for lower states, in the DFT code (9 atoms): 42 s on 16 vCPUs (AMD EPYC).", "RPBE states of a free atom in the DFT code (1 atoms): 17 s on 8 vCPUs (AMD EPYC)."]}